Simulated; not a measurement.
{"title": "H dissolved in Ir, between its sites and at its vacancies", "series": ["H in elemental metals, at vacancies", "H in elemental metals, between the sites", "Light impurities in Ir, at vacancies", "Light impurities in Ir, between the sites"], "method": "Plane-wave PAW DFT in VASP 6.6.1, in a neutral periodic cell of the ideal crystal, of fixed size, with no spin–orbit coupling. The supercells have no spin, though PBEsol tested the guest's main structures for a moment. The learned potentials PET-OMat-S 1.0 and PET-MAD-S 1.6 proposed structures and shaped the optimiser's steps, and give none of the values. r²SCAN relaxed them with quicker settings: a coarse 2×2×2 k-mesh, a smearing of 0.2 eV, a cutoff of 400 eV, and softer PAW datasets, some with fewer semicore shells. Those also gave the guest's force constants, by central differences with the host held still. Its final energies are single points at 500 eV, with the recommended or harder datasets, on a 5×5×5 mesh in the coarse mesh's density (Harris's energy), extrapolated from a smearing of 0.1 eV to none. For those each structure was given any symmetry that it had within 0.1 Å, and stretched to those datasets' lattice, which was relaxed at 800 eV. r²SCAN+rVV10, PBEsol and RPBE gave single points at those structures on the coarse mesh, stretched to each one's own lattice (for r²SCAN+rVV10 only to first order, by the pressure), and take r²SCAN's correction for the mesh and its force constants. Each relaxed its own gases and elements.", "search": "Each potential relaxed the guest from starts all over the crystal and within 2.8 Å of each vacancy, and shook the lowest forms. r²SCAN screened the unlike low ones by single points, and relaxed the likeliest. A lower form can be missed, and the guest meets no other defect or guest. Twenty random cases were searched again, harder and from another seed but with the same potentials. They gave no lower interstitial, and one trap that was 0.04 eV lower. ", "definitions": "A solution energy is that of putting one guest atom in the crystal, in the lowest form found, and is positive where that costs energy. It's static unless it has the zero-point energies, of the guest and the gas alone. At a vacancy the guest may take the empty site or lie beside it, and the removed atom joins the host. A binding energy is that gained when an interstitial guest meets a vacancy that is already there. A solubility is the guests per host atom in equilibrium with 1 bar of each named gas, for an ideal gas and guests that don't meet. Above about −2 it only says how far the guest's activity must fall for the solution to be dilute, and any compound that the guest forms with the host would cap it. Values at a temperature count the guest's own harmonic vibrations and its equivalent places, but not the host's vibrations, expansion, melting or changes of phase, which can be worth a decade or two. A relaxation volume is the defect's swelling of the crystal at a fixed shape: the rise in the cell's pressure times its volume, over the bulk modulus for an even scaling of the perfect crystal. A free crystal's can differ much where the crystal is anisotropic or its atoms shift under pressure, and a small one even in sign. The strain energy is roughly what the even swelling would release, and hasn't been taken off.", "known_errors": "The main method was set against measurements of hydrogen in metals: 12 heats of solution were off by 24% on average (0.11 eV, at worst 0.29, and 4 too high), and their changes between hosts by 29%, with the right sign in 52 of the 53 large ones; 4 solubilities were off by 0.6 decades on average (at worst 0.8, and 1 too high); 6 vacancies' binding or dissociation energies were off by 10% on average (0.07 eV, at worst 0.13, and 4 too high), and their changes between hosts by 17%, with the right sign in 13 of the 13 large ones. That met our marks for the heats of solution, solubilities and vacancies' binding or dissociation energies. Any other quantity here is unchecked. In tests, a still finer mesh moved solution and binding energies by up to 0.07 eV (6%) in eight cases, harder datasets at 600 eV by up to 0.04 eV (1%) in six, and a self-consistent density moved five solution energies by up to 0.03 eV (1%). Seventeen metals' vacancies were within 3% of a second program's. The fine mesh's own correction can be 0.6 eV (20 to 60%), so the other methods, which borrow it, aren't wholly independent. The cell's size wasn't tested. Relaxation volumes come from the coarse mesh, and were up to 12% off for five interstitials, and probably about 20% for copper's vacancy, though one doubtful test gave 50%.", "host": {"name": "Ir", "structure": "face-centred cubic", "space_group": "Fm-3m (225)", "r²SCAN lattice constants, Å": [3.853, 3.853, 3.853], "r²SCAN bulk modulus, under a uniform stretch with no relaxation, GPa": 378, "supercell": "108 sites, about 12 Å or more from their images"}, "forms": {"as an interstitial": {"solution energy, eV": {"from H₂ gas": {"static": {"r²SCAN": 1.06, "r²SCAN+rVV10": 1.04, "PBEsol": 0.85, "RPBE": 1.12}, "with zero-point energies": {"r²SCAN": 1.01, "r²SCAN+rVV10": 0.99, "PBEsol": 0.81, "RPBE": 1.07}}}, "agreement": "r²SCAN, r²SCAN+rVV10, PBEsol and RPBE put the static solution energy from H₂ gas from 0.85 to 1.12 eV, a spread of 25% of r²SCAN's value.", "log₁₀ of the solubility in this form": {"under H₂": {"100 °C": {"r²SCAN": -16.3, "r²SCAN+rVV10": -15.9, "PBEsol": -13.5, "RPBE": -17.0}, "400 °C": {"r²SCAN": -10.2, "r²SCAN+rVV10": -10.0, "PBEsol": -8.7, "RPBE": -10.7}, "800 °C": {"r²SCAN": -7.4, "r²SCAN+rVV10": -7.2, "PBEsol": -6.4, "RPBE": -7.6}}}, "r²SCAN's lowest form": {"form": "The guest lies 1.93 Å from the nearest site, which is one of Ir.", "guest's nearest atoms' distances, Å": {"Ir": [1.97, 1.97, 1.97, 1.97, 1.97, 1.97]}, "guest's Bader charge, e": 0.01, "guest's Bader volume, Å³": 2.0, "quanta of the guest's vibrations, meV": [57, 57, 57], "relaxation volume, Å³": 2.7, "strain energy of the fixed cell, eV": 0.01, "atoms around the guest (x y z from it, Å)": "Ir 0.00 0.00 -1.97; Ir 0.00 0.00 1.97; Ir -1.97 0.00 0.00; Ir 1.97 0.00 0.00; Ir 0.00 -1.97 0.00; Ir 0.00 1.97 0.00; Ir -1.93 -1.93 -1.93; Ir -1.93 1.93 -1.93; Ir 1.93 -1.93 -1.93; Ir 1.93 1.93 -1.93; Ir -1.93 -1.93 1.93; Ir -1.93 1.93 1.93; Ir 1.93 -1.93 1.93; Ir 1.93 1.93 1.93"}, "other low forms": [{"static energy over that form, eV": {"r²SCAN": 0.18, "r²SCAN+rVV10": 0.2, "PBEsol": 0.32, "RPBE": 0.21}, "in r²SCAN": {"form": "The guest lies 1.67 Å from the nearest site, which is one of Ir.", "guest's nearest atoms' distances, Å": {"Ir": [1.77, 1.77, 1.77, 1.77]}, "guest's Bader charge, e": -0.16, "guest's Bader volume, Å³": 2.2, "quanta of the guest's vibrations, meV": [163, 163, 163], "relaxation volume, Å³": 3.8, "strain energy of the fixed cell, eV": 0.01, "atoms around the guest (x y z from it, Å)": "Ir 1.02 1.02 1.02; Ir -1.02 -1.02 1.02; Ir 1.02 -1.02 -1.02; Ir -1.02 1.02 -1.02; Ir 0.97 0.97 -2.90; Ir -0.97 -0.97 -2.90; Ir 0.97 -0.97 2.90; Ir -0.97 0.97 2.90; Ir -2.90 0.97 0.97; Ir 2.90 -0.97 0.97; Ir 0.97 -2.90 0.97; Ir -0.97 2.90 0.97; Ir -2.90 -0.97 -0.97; Ir 2.90 0.97 -0.97; Ir 0.97 2.90 -0.97; Ir -0.97 -2.90 -0.97"}}]}, "at a vacancy": {"lone vacancy's formation energy, eV": {"r²SCAN": 1.64, "r²SCAN+rVV10": 1.8, "PBEsol": 1.82, "RPBE": 1.46}, "solution energy, with the making of the vacancy, eV": {"from H₂ gas": {"static": {"r²SCAN": 1.71, "r²SCAN+rVV10": 1.83, "PBEsol": 1.72, "RPBE": 1.69}, "with zero-point energies": {"r²SCAN": 1.75, "r²SCAN+rVV10": 1.87, "PBEsol": 1.77, "RPBE": 1.74}}}, "binding energy, eV": {"static": {"r²SCAN": 0.99, "r²SCAN+rVV10": 1.01, "PBEsol": 0.95, "RPBE": 0.88}, "with zero-point energies": {"r²SCAN": 0.9, "r²SCAN+rVV10": 0.92, "PBEsol": 0.86, "RPBE": 0.79}}, "agreement": "r²SCAN, r²SCAN+rVV10, PBEsol and RPBE put the static binding energy from 0.88 to 1.01 eV, a spread of 13% of r²SCAN's value.", "log₁₀ of the vacancies per host atom that would trap half of the guests": {"100 °C": {"r²SCAN": -12.9, "r²SCAN+rVV10": -13.1, "PBEsol": -12.3, "RPBE": -11.4}, "400 °C": {"r²SCAN": -7.2, "r²SCAN+rVV10": -7.4, "PBEsol": -6.9, "RPBE": -6.4}, "800 °C": {"r²SCAN": -4.6, "r²SCAN+rVV10": -4.7, "PBEsol": -4.4, "RPBE": -4.1}}, "log₁₀ of the solubility in this form, with vacancies in equilibrium": {"under H₂": {"100 °C": {"r²SCAN": -25.5, "r²SCAN+rVV10": -27.1, "PBEsol": -25.8, "RPBE": -25.3}, "400 °C": {"r²SCAN": -15.3, "r²SCAN+rVV10": -16.2, "PBEsol": -15.4, "RPBE": -15.2}, "800 °C": {"r²SCAN": -10.5, "r²SCAN+rVV10": -11.0, "PBEsol": -10.6, "RPBE": -10.4}}}, "in r²SCAN": {"form": "The guest lies 1.27 Å from the nearest site, which is one of Ir. Site with no atom of its own within 0.7 Å: Ir (1.3 Å from the guest).", "guest's nearest atoms' distances, Å": {"Ir": [1.84, 1.84, 1.84]}, "guest's Bader charge, e": -0.05, "guest's Bader volume, Å³": 3.4, "quanta of the guest's vibrations, meV": [99, 99, 155], "relaxation volume, Å³": -3.0, "strain energy of the fixed cell, eV": 0.01, "atoms around the guest (x y z from it, Å)": "Ir -1.19 -1.19 0.77; Ir 0.77 -1.19 -1.19; Ir -1.19 0.77 -1.19; Ir -1.17 2.65 0.74; Ir 2.65 -1.17 0.74; Ir 0.74 2.65 -1.17; Ir 2.65 0.74 -1.17; Ir 0.74 -1.17 2.65; Ir -1.17 0.74 2.65; Ir 0.74 -3.11 0.74; Ir -3.11 0.74 0.74; Ir 0.74 0.74 -3.11"}}}, "run_times": ["a perfect crystal, relaxed in r²SCAN in VASP, 3 runs (1 atoms): 59 to 123 s each on 32 vCPUs (AMD EPYC, Intel Xeon).", "a perfect crystal, relaxed in PBEsol in VASP, 2 runs (1 atoms): 42 to 45 s each on 32 vCPUs (AMD EPYC).", "a perfect crystal, relaxed in RPBE in VASP, 2 runs (1 atoms): 52 to 57 s each on 32 vCPUs (AMD EPYC).", "a perfect crystal, relaxed in r²SCAN+rVV10 in VASP, 2 runs (1 atoms): 91 to 92 s each on 32 vCPUs (AMD EPYC).", "a reference gas, relaxed in r²SCAN in VASP, with its vibrations (2 atoms): 197 s on 16 vCPUs (AMD EPYC).", "a reference gas, relaxed in PBEsol in VASP, with its vibrations (2 atoms): 195 s on 16 vCPUs (AMD EPYC).", "a reference gas, relaxed in RPBE in VASP, with its vibrations (2 atoms): 90 s on 16 vCPUs (AMD EPYC).", "a reference gas, relaxed in r²SCAN+rVV10 in VASP, with its vibrations (2 atoms): 550 s on 16 vCPUs (AMD EPYC).", "single points in r²SCAN and r²SCAN+rVV10 in VASP, with Bader charges by critic2, and r²SCAN's levels on the fine mesh, 6 runs (107 to 109 atoms): 1,975 to 3,799 s each on 32 vCPUs (AMD EPYC, Intel Xeon).", "a PBEsol single point in VASP, on the coarse mesh, 6 runs (107 to 109 atoms): 537 to 817 s each on 16 vCPUs (AMD EPYC, Intel Xeon).", "a RPBE single point in VASP, on the coarse mesh, 6 runs (107 to 109 atoms): 698 to 1,190 s each on 16 vCPUs (AMD EPYC, Intel Xeon).", "a search for forms and paths with the learned potential PET-OMat-S 1.0, which only proposes structures (109 atoms): 618 s on 8 vCPUs (AMD EPYC).", "a search for forms and paths with the learned potential PET-MAD-S 1.6, which only proposes structures (109 atoms): 1,218 s on 8 vCPUs (AMD EPYC).", "the choice of the next runs, with any further paths from the learned potential PET-OMat-S 1.0, 3 runs: 2 to 3 s each on 4 vCPUs (AMD EPYC).", "a r²SCAN single point in VASP, to screen a proposed structure, 10 runs (108 to 109 atoms): 652 to 2,260 s each on 16 vCPUs (AMD EPYC, Intel Xeon).", "a r²SCAN relaxation in VASP, with the guest's force constants, 3 runs (108 to 109 atoms): 2,047 to 2,572 s each on 32 vCPUs (AMD EPYC, Intel Xeon).", "a r²SCAN search for a saddle in VASP, with the guest's force constants and a descent to its ends (109 atoms): 4,839 s on 32 vCPUs (AMD EPYC).", "PBEsol single points in VASP, with and without spin, 3 runs (108 to 109 atoms): 2,051 to 2,429 s each on 16 vCPUs (AMD EPYC).", "a search for single sites' forms with the learned potential PET-MAD-S 1.6, which only proposes structures (107 atoms): 290 s on 4 vCPUs (AMD EPYC).", "a search for single sites' forms with the learned potential PET-OMat-S 1.0, which only proposes structures (107 atoms): 127 s on 4 vCPUs (AMD EPYC).", "a r²SCAN relaxation in VASP (107 atoms): 1,349 s on 32 vCPUs (AMD EPYC).", "a search for the guest's forms at a vacancy with the learned potential PET-OMat-S 1.0, which only proposes structures (108 atoms): 179 s on 8 vCPUs (AMD EPYC).", "a search for the guest's forms at a vacancy with the learned potential PET-MAD-S 1.6, which only proposes structures (108 atoms): 351 s on 8 vCPUs (AMD EPYC)."]}